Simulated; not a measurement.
{"material": "P2/c ScTaO₄(110) on Ia-3 Dy₂O₃(110)", "family": "junctions of semiconductors and insulators", "design": {"substrate": "Dy2O3", "film": "ScTaO4", "fit": 1}, "method": "One abrupt interface between two stoichiometric slabs in vacuum, at 0 K, with the film strained to the substrate. Indices are on the axes of each space group's standard setting. Each crystal was relaxed beforehand in r²SCAN+rVV10 in VASP. The learned potential PET-MAD ranked its faces and endings, and with D3 chose the arrangement, and but for magnetic metals and some other magnets set the film's thinning and inner displacements and each slab's far face, which DFT holds as they are. r²SCAN+rVV10 in our DFT code (PAW, 480 eV, dipole correction) relaxed up to 6 Å on each side of the interface, and the same atoms of each slab alone, for up to three pairs of endings. The values are those of the pair with the highest work of separation less the cost of its two cuts, which is the potential's less what the bare slabs gain in DFT. Band edges are those of the unstrained bulk crystals in HSE06, plus any spin–orbit shift from r²SCAN in VASP, lined up by the atoms' potentials in each slab's middle, and followed to the interface along any field there.", "check_against_measurements": {"summary": "The valence offsets were compared with published measurements on 103 pairs, whatever face was measured, and the conduction offsets on 40, many of them derived from measured gaps. They were 0.91 and 0.93 eV off (root mean square). Half of the valence offsets were within 0.38 eV, but 19 missed by over 1 eV, and the worst by 3.9 eV. Sorted afterwards, those with a face that is said to be made neutral by a partly filled plane, or with a warning of a field, did no better than predicting no change, and those with a gap of over 6 eV were about 1.2 eV off. The work and the dipole are unchecked. About a fifth of the library was added after this comparison: most of its magnets, ordered alloys and semimetals, every crystal of over 24 atoms, and those with Pr, Nd or a noble gas.", "properties": {"valence offset": {"bar": "missed, with a mean error in a change of 0.92 eV, against a bar of 0.35 and 1.76 for predicting no change", "least_change_taken_as_resolved": "0.95 eV"}, "conduction offset": {"bar": "missed, with a mean error in a change of 0.70 eV, against a bar of 0.35 and 1.42 for predicting no change", "least_change_taken_as_resolved": "0.95 eV"}}}, "known_limit": "Where our DFT code holds a lanthanide's 4f shell in the core, it uses pslibrary's PAW files with an added f projector. That projector was set by agreement with VASP, so a repeat in VASP isn't wholly independent.", "warnings": ["The 4f electrons of Dy are held in the core, as for a trivalent atom, by pslibrary's PAW files with an added f projector that was set by agreement with VASP.", "Only those faces of Dy₂O₃ that have small cells were tried, so it may have one of lower energy.", "Nothing tests how far the two crystals would react in time, or whether this interface could be grown. Other faces, endings or oxygen contents can give very different values."], "substrate": {"formula": "Dy2O3", "space_group": "Ia-3", "lattice_lengths_A": [10.57, 10.57, 10.57], "face": "(110)", "cells_in_the_ending": 1, "outer_planes_before_relaxing": "Dy₃O₃, DyO₃ at 0.4 Å, DyO₃ at 1.9 Å, Dy₃O₂ at 2.2 Å", "on_the_relaxed_bare_face": "each element's outermost atom lies at a depth of 0.0 Å for O and 0.0 Å for Dy", "hse06_gap_eV": 5.49, "r2scan_rvv10_gap_without_spin_orbit_coupling_eV": 4.43, "spin_orbit_coupling_included": true, "bare_ionisation_energy_eV": 5.86, "bare_electron_affinity_eV": 0.37}, "film": {"formula": "ScTaO4", "space_group": "P2/c", "lattice_lengths_A": [4.803, 5.675, 5.108], "face": "(110)", "cells_in_the_ending": 1, "outer_planes_before_relaxing": "ScTaO₂, O₂ at 0.8 Å, O₂ at 2.0 Å, ScTaO₂ at 2.7 Å", "on_the_relaxed_bare_face": "each element's outermost atom lies at a depth of 0.0 Å for O, 0.6 Å for Sc and 0.7 Å for Ta", "note": "The lattice lengths are the unstrained crystal's, and the bare levels the strained film's.", "hse06_gap_eV": 5.79, "r2scan_rvv10_gap_without_spin_orbit_coupling_eV": 4.66, "spin_orbit_coupling_included": true, "bare_ionisation_energy_eV": 8.13, "bare_electron_affinity_eV": 2.34}, "fit": "2 cells of ScTaO₄(110) on 1 of Dy₂O₃(110), with [1-11] along [1-1-1], in 79.0 Å² and 220 atoms; the film is strained by +3.7% and +0.3% in the plane and −1.7% along its normal", "values": {"valence_offset_eV": -0.2, "conduction_offset_eV": 0.1, "work_of_separation_J_per_m2": 2.76, "shortest_distance_across_A": 1.97, "interface_dipole_eV": 2.07, "alignment": "between types I and II, as the two conduction edges are nearly level"}, "standard_errors": {"valence_offset_eV": 0.05, "conduction_offset_eV": 0.05, "interface_dipole_eV": 0.15}, "definitions": {"valence_offset_eV": "The film's valence edge less the substrate's.", "conduction_offset_eV": "The film's conduction edge less the substrate's.", "work_of_separation_J_per_m2": "The energy to part the interface into two relaxed slabs, with the film still strained.", "shortest_distance_across_A": "The shortest distance between an atom of the substrate and one of the film.", "interface_dipole_eV": "How far joining raises the film's levels against the substrate's, from where a common vacuum level puts them.", "standard_errors": "Rough allowances for tied endings, a field in a slab, charge in r²SCAN's bands or a semimetal's gap on the k-mesh. They aren't statistical, and leave out the method's own error."}, "search": ["the learned potential PET-MAD, with D3's dispersion, relaxed 64 placings of 2 pairs of endings, and has a work of separation of 2.72 J/m² for this one", "Dy₂O₃ ends, before relaxing and in one cell of its face, in Dy₃O₃, DyO₃ at 0.4 Å, DyO₃ at 1.9 Å, Dy₃O₂ at 2.2 Å", "ScTaO₄ ends, before relaxing and in one cell of its face, in ScTaO₂, O₂ at 0.8 Å, O₂ at 2.0 Å, ScTaO₂ at 2.7 Å", "the potential has no spin, and was given Y in place of Dy"], "other_endings": ["in the same DFT with Dy₂O₃ ending in DyO₃, Dy₃O₂ at 0.4 Å, O at 0.6 Å, Dy₃O₃ at 2.1 Å, which ranks 0.00 J/m² behind: valence offset −0.30 eV, conduction offset +0.00 eV, dipole +1.77 eV and work of separation 2.75 J/m², with a bare ionisation energy of 6.06 eV for Dy₂O₃ and Ta–O nearest across (its joined cell's furthest atom, of O, moved 0.42 Å)", "another pair of endings ties with the first, in this ranking or in the potential's alone, so its values could have come first"], "bonding": "shortest distance across 1.97 Å (Ta–O, the film's atom first); contacts within 1.17 times their covalent radii and 0.7 Å of both atoms' shortest: Ta–O 3.8 per nm² at 1.97–2.15 Å, Sc–O 3.8 per nm² at 2.12–2.18 Å, O–Dy 10.1 per nm² at 2.22–2.63 Å", "structure": {"cell_A": [[9.154, 0.0, 0.0], [-3.051, 8.63, 0.0], [0.0, 0.0, 50.4]], "symbols": "O Dy O O Dy Dy O O Dy O Dy O O O Dy Dy O O O Dy O Dy O O Dy Dy O O Dy O Dy O O O Dy Dy O O O Dy O Dy O O Dy Dy O O Dy O Dy O O O Dy Dy O O O Dy O Dy O O Dy Dy O O Dy O Dy O O O Dy Dy O O O Dy O Dy O O Dy Dy O O Dy O Dy O O O Dy Dy O O O Dy O O Sc Ta O O O O Ta Sc O O O O Sc Ta O O O O Ta Sc O O O O Sc Ta O O O O Ta Sc O O O O Sc Ta O O O O Sc Ta O O O O Sc Ta O O O O Ta Sc O O O O Sc Ta O O O O Ta Sc O O O O Sc Ta O O O O Ta Sc O O O O Sc Ta O O O O Ta Sc O O O O Sc Ta O O O O Sc Ta O O O O Sc Ta O O O O Ta Sc O O", "substrate_atoms": 100, "positions_from_the_learned_potential_A": [[0.85, 4.25, 7.19], [4.31, 0.21, 7.37], [3.82, 2.33, 7.25], [6.64, 5.92, 7.4], [1.54, 2.22, 7.55], [4.6, 6.52, 7.58], [2.44, 6.97, 7.44], [-0.66, 1.95, 7.76], [-1.24, 4.16, 7.73], [2.26, 0.02, 7.79], [1.72, 5.34, 8.9], [5.24, 7.82, 9.13], [5.24, 0.81, 9.2], [4.03, 5.22, 9.17], [4.4, 2.99, 9.29], [-1.71, 7.25, 9.21], [6.59, 3.38, 9.43], [2.08, 3.1, 9.47], [-0.47, 5.39, 9.43], [7.47, 1.25, 9.54], [-0.73, 8.53, 10.85], [4.37, 6.62, 10.97], [2.05, 6.43, 10.92], [-0.46, 2.31, 11.11], [-1.51, 4.32, 11.19], [1.52, 8.63, 11.2], [6.58, 6.33, 11.25], [4.05, 2.21, 11.41], [1.73, 2.02, 11.41], [6.84, 0.07, 11.51], [-1.33, 7.41, 12.81], [6.58, 3.23, 12.89], [4.05, 5.57, 12.9], [-0.47, 5.25, 12.98], [1.72, 5.67, 13.05], [7.82, 1.36, 13.05], [2.05, 3.46, 13.13], [0.85, 7.83, 13.21], [0.85, 0.8, 13.22], [4.38, 3.38, 13.29], [3.9, 8.62, 14.6], [7.43, 4.45, 14.68], [-2.32, 6.71, 14.69], [3.78, 1.84, 14.83], [4.58, 6.47, 14.92], [1.53, 2.16, 14.92], [-0.73, 2.48, 15.01], [2.32, 6.24, 15.15], [1.72, 8.49, 15.16], [5.25, 4.32, 15.24], [7.82, 0.94, 16.55], [2.2, 3.51, 16.62], [-0.85, 5.11, 16.63], [1.0, 0.86, 16.71], [-1.72, 7.27, 16.79], [4.38, 2.96, 16.79], [0.47, 7.7, 16.87], [5.11, 7.37, 16.94], [5.63, 1.09, 16.95], [1.33, 5.53, 17.03], [5.38, 4.23, 18.34], [1.33, 2.3, 18.42], [8.16, 2.11, 18.43], [2.58, 6.61, 18.57], [4.58, 0.0, 18.66], [-1.53, 4.32, 18.66], [3.53, 2.02, 18.75], [-2.05, 6.52, 18.89], [4.77, 6.33, 18.9], [0.73, 4.4, 18.98], [4.77, 3.09, 20.31], [0.47, 7.55, 20.39], [1.03, 1.25, 20.37], [5.62, 0.93, 20.46], [7.82, 1.34, 20.51], [1.71, 5.66, 20.56], [5.11, 7.78, 20.6], [6.96, 3.51, 20.67], [3.9, 5.12, 20.68], [-1.72, 7.68, 20.78], [0.9, 4.28, 22.11], [4.4, 0.13, 22.2], [3.84, 2.39, 22.24], [6.79, 6.19, 22.32], [1.58, 2.18, 22.35], [4.52, 6.47, 22.38], [2.28, 6.75, 22.51], [8.48, 1.86, 22.59], [-1.31, 4.18, 22.6], [2.19, 0.02, 22.81], [1.72, 5.28, 24.2], [5.13, 7.59, 24.34], [5.44, 0.73, 24.08], [4.11, 5.08, 24.01], [4.49, 2.91, 24.4], [-1.78, 7.24, 24.29], [6.73, 3.32, 24.35], [2.11, 3.04, 24.46], [-0.47, 5.48, 24.24], [7.58, 1.18, 24.49], [2.72, 3.64, 43.14], [5.81, 2.03, 43.21], [1.14, 4.93, 42.57], [4.4, 3.06, 42.48], [5.1, 4.68, 42.04], [-0.31, 3.78, 41.94], [4.1, 2.12, 40.88], [2.02, 5.63, 40.86], [-0.74, 3.24, 40.22], [2.39, 1.1, 40.21], [0.46, 7.88, 40.01], [1.41, 2.93, 39.99], [-0.08, 4.84, 39.24], [3.93, 4.23, 39.23], [5.12, 2.39, 38.99], [2.08, 4.52, 39.05], [8.39, 2.12, 38.45], [3.32, 1.48, 38.33], [1.71, 3.87, 37.3], [5.78, 3.19, 37.2], [2.9, 0.81, 36.61], [-0.1, 2.96, 36.64], [1.04, 1.12, 36.44], [5.07, 0.5, 36.42], [3.57, 2.38, 35.63], [1.49, 6.08, 35.61], [2.63, 4.24, 35.41], [5.74, 2.07, 35.44], [-0.19, 8.32, 34.85], [0.82, 3.33, 34.75], [5.31, 1.41, 33.7], [3.28, 5.05, 33.6], [0.39, 2.67, 33.01], [3.5, 0.5, 33.04], [1.59, 7.3, 32.84], [2.57, 2.36, 32.82], [1.07, 4.24, 32.02], [5.09, 3.62, 32.0], [6.23, 1.78, 31.8], [3.23, 3.93, 31.84], [0.35, 1.55, 31.25], [4.42, 0.88, 31.14], [2.84, 3.24, 30.12], [6.93, 2.63, 30.03], [1.03, 2.37, 29.49], [4.01, 0.2, 29.41], [2.17, 0.52, 29.16], [0.1, 4.24, 29.25], [4.73, 1.78, 28.42], [2.66, 5.49, 28.47], [3.83, 3.66, 28.26], [0.82, 5.79, 28.22], [0.96, 7.7, 27.65], [1.97, 2.8, 27.64], [0.56, 5.07, 26.54], [4.27, 4.31, 26.41], [1.66, 1.94, 26.03], [1.9, 8.6, 26.01], [-0.16, 2.46, 25.62], [3.51, 1.37, 25.77], [5.77, 7.96, 43.14], [-0.29, 6.35, 43.21], [7.24, 0.62, 42.57], [-1.7, 7.38, 42.48], [2.05, 0.36, 42.04], [2.75, 8.1, 41.94], [-2.0, 6.43, 40.88], [8.12, 1.31, 40.86], [2.32, 7.55, 40.22], [5.44, 5.42, 40.21], [6.57, 3.56, 40.01], [4.46, 7.24, 39.99], [6.02, 0.52, 39.24], [-2.17, 8.55, 39.23], [-0.99, 6.7, 38.99], [8.18, 0.21, 39.05], [2.28, 6.43, 38.45], [6.37, 5.79, 38.33], [4.77, 8.18, 37.3], [-0.32, 7.51, 37.2], [5.95, 5.12, 36.61], [2.95, 7.27, 36.64], [4.1, 5.44, 36.44], [-1.03, 4.82, 36.42], [6.62, 6.69, 35.63], [7.59, 1.76, 35.61], [5.68, 8.55, 35.41], [-0.36, 6.39, 35.44], [5.91, 4.01, 34.85], [3.87, 7.65, 34.75], [-0.79, 5.73, 33.7], [0.23, 0.74, 33.6], [3.44, 6.98, 33.01], [6.55, 4.82, 33.04], [7.7, 2.98, 32.84], [5.62, 6.68, 32.82], [4.12, 8.55, 32.02], [-1.01, 7.94, 32.0], [0.13, 6.1, 31.8], [-2.87, 8.25, 31.84], [3.4, 5.87, 31.25], [-1.68, 5.19, 31.14], [5.91, 7.6, 30.07], [0.81, 6.94, 30.03], [4.09, 6.7, 29.44], [7.13, 4.58, 29.38], [5.26, 4.87, 29.23], [3.16, 8.56, 29.24], [-1.37, 6.13, 28.37], [-0.39, 1.19, 28.41], [-2.41, 7.93, 28.1], [6.9, 1.53, 28.33], [7.07, 3.43, 27.66], [4.92, 7.07, 27.49], [6.59, 0.95, 26.54], [1.17, 0.08, 26.17], [4.59, 6.11, 25.8], [-1.29, 4.28, 25.86], [2.73, 6.78, 25.58], [6.5, 5.81, 25.76]], "relaxed_positions_A": [[0.85, 4.25, 7.19], [4.31, 0.21, 7.37], [3.82, 2.33, 7.25], [6.64, 5.92, 7.4], [1.54, 2.22, 7.55], [4.6, 6.52, 7.58], [2.44, 6.97, 7.44], [-0.66, 1.95, 7.76], [-1.24, 4.16, 7.73], [2.26, 0.02, 7.79], [1.72, 5.34, 8.9], [5.24, 7.82, 9.13], [5.24, 0.81, 9.2], [4.03, 5.22, 9.17], [4.4, 2.99, 9.29], [-1.71, 7.25, 9.21], [6.59, 3.38, 9.43], [2.08, 3.1, 9.47], [-0.47, 5.39, 9.43], [7.47, 1.25, 9.54], [-0.73, 8.53, 10.85], [4.37, 6.62, 10.97], [2.05, 6.43, 10.92], [-0.46, 2.31, 11.11], [-1.51, 4.32, 11.19], [1.52, 8.63, 11.2], [6.58, 6.33, 11.25], [4.05, 2.21, 11.41], [1.73, 2.02, 11.41], [6.84, 0.07, 11.51], [-1.33, 7.41, 12.81], [6.58, 3.23, 12.89], [4.05, 5.57, 12.9], [-0.47, 5.25, 12.98], [1.72, 5.67, 13.05], [7.82, 1.36, 13.05], [2.05, 3.46, 13.13], [0.85, 7.83, 13.21], [0.85, 0.8, 13.22], [4.38, 3.38, 13.29], [3.9, 8.62, 14.6], [7.43, 4.45, 14.68], [-2.32, 6.71, 14.69], [3.78, 1.84, 14.83], [4.58, 6.47, 14.92], [1.53, 2.16, 14.92], [-0.73, 2.48, 15.01], [2.32, 6.24, 15.15], [1.72, 8.49, 15.16], [5.25, 4.32, 15.24], [7.82, 0.94, 16.55], [2.2, 3.51, 16.62], [-0.85, 5.11, 16.63], [1.0, 0.86, 16.71], [-1.72, 7.27, 16.79], [4.38, 2.96, 16.79], [0.47, 7.7, 16.87], [5.11, 7.37, 16.94], [5.63, 1.09, 16.95], [1.33, 5.53, 17.03], [5.38, 4.23, 18.34], [1.33, 2.3, 18.42], [8.16, 2.11, 18.43], [2.58, 6.61, 18.57], [4.58, 0.0, 18.66], [-1.53, 4.32, 18.66], [3.53, 2.02, 18.75], [-2.05, 6.52, 18.89], [4.77, 6.33, 18.9], [0.73, 4.4, 18.98], [4.78, 3.09, 20.3], [0.47, 7.55, 20.38], [1.03, 1.25, 20.37], [5.63, 0.93, 20.45], [7.82, 1.35, 20.51], [1.71, 5.67, 20.55], [5.11, 7.78, 20.58], [6.96, 3.51, 20.67], [3.89, 5.12, 20.68], [-1.72, 7.69, 20.77], [0.9, 4.28, 22.11], [4.4, 0.13, 22.18], [3.84, 2.39, 22.23], [6.78, 6.19, 22.31], [1.59, 2.18, 22.34], [4.52, 6.49, 22.37], [2.28, 6.76, 22.5], [8.49, 1.86, 22.58], [-1.31, 4.17, 22.6], [2.19, 0.02, 22.79], [1.73, 5.28, 24.17], [5.13, 7.59, 24.32], [5.45, 0.73, 24.05], [4.12, 5.07, 23.99], [4.5, 2.9, 24.38], [-1.78, 7.23, 24.27], [6.73, 3.32, 24.34], [2.11, 3.04, 24.44], [-0.47, 5.48, 24.22], [7.59, 1.17, 24.48], [2.7, 3.65, 43.12], [5.8, 2.04, 43.2], [1.12, 4.93, 42.55], [4.38, 3.06, 42.46], [5.08, 4.68, 42.02], [-0.32, 3.78, 41.92], [4.09, 2.12, 40.86], [2.0, 5.63, 40.84], [-0.75, 3.24, 40.2], [2.37, 1.11, 40.19], [0.45, 7.88, 39.99], [1.39, 2.93, 39.98], [-0.1, 4.84, 39.22], [3.92, 4.24, 39.21], [5.1, 2.39, 38.97], [2.06, 4.53, 39.03], [8.37, 2.12, 38.43], [3.31, 1.48, 38.31], [1.7, 3.87, 37.28], [5.77, 3.2, 37.18], [2.88, 0.81, 36.59], [-0.12, 2.96, 36.62], [1.03, 1.12, 36.42], [5.05, 0.51, 36.41], [3.55, 2.38, 35.61], [1.47, 6.08, 35.59], [2.62, 4.24, 35.39], [5.72, 2.08, 35.42], [-0.21, 8.32, 34.83], [0.8, 3.33, 34.73], [5.3, 1.41, 33.68], [3.26, 5.06, 33.58], [0.38, 2.67, 32.99], [3.48, 0.51, 33.02], [1.58, 7.3, 32.82], [2.55, 2.37, 32.8], [1.05, 4.24, 32.0], [5.07, 3.62, 31.98], [6.22, 1.78, 31.78], [3.22, 3.94, 31.82], [0.34, 1.55, 31.23], [4.4, 0.88, 31.12], [2.83, 3.25, 30.1], [6.92, 2.63, 30.01], [1.02, 2.37, 29.47], [4.0, 0.2, 29.39], [2.16, 0.52, 29.14], [0.09, 4.23, 29.23], [4.72, 1.78, 28.41], [2.66, 5.49, 28.45], [3.82, 3.66, 28.25], [0.81, 5.79, 28.2], [0.96, 7.71, 27.62], [1.97, 2.79, 27.62], [0.57, 5.07, 26.52], [4.26, 4.3, 26.39], [1.66, 1.93, 26.01], [1.9, 8.59, 25.97], [-0.16, 2.47, 25.6], [3.51, 1.36, 25.74], [5.75, 7.96, 43.12], [-0.31, 6.35, 43.2], [7.22, 0.62, 42.55], [-1.72, 7.38, 42.46], [2.03, 0.37, 42.02], [2.73, 8.1, 41.92], [-2.02, 6.44, 40.86], [8.1, 1.32, 40.84], [2.3, 7.55, 40.2], [5.42, 5.42, 40.19], [6.55, 3.57, 39.99], [4.45, 7.24, 39.98], [6.0, 0.53, 39.22], [-2.18, 8.55, 39.21], [-1.0, 6.7, 38.97], [8.17, 0.21, 39.03], [2.27, 6.43, 38.43], [6.36, 5.8, 38.31], [4.75, 8.18, 37.28], [-0.34, 7.51, 37.18], [5.93, 5.12, 36.59], [2.93, 7.28, 36.62], [4.08, 5.44, 36.42], [-1.05, 4.82, 36.41], [6.61, 6.7, 35.61], [7.58, 1.76, 35.59], [5.67, 8.55, 35.39], [-0.38, 6.39, 35.42], [5.89, 4.01, 34.83], [3.86, 7.65, 34.73], [-0.8, 5.73, 33.68], [0.21, 0.74, 33.58], [3.43, 6.99, 32.99], [6.53, 4.82, 33.02], [7.68, 2.98, 32.82], [5.6, 6.68, 32.8], [4.1, 8.56, 32.0], [-1.03, 7.94, 31.98], [0.11, 6.1, 31.78], [-2.88, 8.25, 31.82], [3.39, 5.87, 31.23], [-1.7, 5.19, 31.12], [5.9, 7.61, 30.05], [0.8, 6.94, 30.01], [4.08, 6.7, 29.42], [7.12, 4.57, 29.36], [5.26, 4.87, 29.21], [3.15, 8.56, 29.22], [-1.38, 6.13, 28.35], [-0.4, 1.19, 28.39], [-2.42, 7.93, 28.08], [6.89, 1.53, 28.31], [7.07, 3.43, 27.64], [4.92, 7.06, 27.46], [6.58, 0.94, 26.52], [1.16, 0.08, 26.14], [4.59, 6.1, 25.77], [-1.29, 4.27, 25.85], [2.73, 6.77, 25.56], [6.5, 5.8, 25.73]], "largest_force_eV_per_A": 0.067}, "run_times": ["structure search with the learned potential PET-MAD and D3 (220 atoms): 740 s on 16 vCPUs (AMD EPYC).", "r²SCAN+rVV10 potentials and edges of a bulk crystal in our DFT code, 2 runs (12 to 40 atoms): 5 to 9 s each on 16 vCPUs (AMD EPYC).", "HSE06 band edges of a bulk crystal in our DFT code (40 atoms): 116 s on 60 vCPUs (AMD EPYC).", "HSE06 band edges of a bulk crystal in our DFT code (12 atoms): 11 s on 16 vCPUs (AMD EPYC).", "r²SCAN+rVV10 relaxation of a slab in our DFT code, 5 runs (100 to 220 atoms): 59 to 474 s each on 16 vCPUs (AMD EPYC).", "r²SCAN+rVV10 single point of a slab in our DFT code, 2 runs (220 atoms): 261 to 308 s each on 60 vCPUs (Intel Xeon).", "r²SCAN+rVV10 single point of a slab in our DFT code, 3 runs (100 to 120 atoms): 97 to 120 s each on 16 vCPUs (AMD EPYC)."]}